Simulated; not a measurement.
{"property": "how strain changes a point defect's energies", "host": "silicon", "formula": "Si", "defect": "B on a site of Si paired with an interstitial C", "symbol": "B_Si–C_i", "method": "Plane-wave PAW DFT, in a supercell of 256 sites with one k-point away from Γ, Gaussian smearing of 0.01 eV and no symmetry, at 0 K and without vibrations, dispersion or spin–orbit coupling. Each charge starts from its own lowest site, structure and spin, which a search of many sites, rebonded shapes and random moves had found in r²SCAN and HSE06, without strain and with an older build. HSE06 relaxed the atoms to 0.005 eV/Å without strain, and to 0.01 at each strain of the series. DD-r²SCAN and r²SCAN each moved the atoms again, without strain. Each method has its own lattice and elastic constants, and its cutoff's middle is 390 eV in HSE06, 450 eV in DD-r²SCAN and 450 eV in r²SCAN. DD-r²SCAN is a dielectric-dependent global hybrid on r²SCAN, whose 8.5% of exact exchange is the inverse of r²SCAN's optical permittivity. G₀W₀ gives only the slope of the host's gap, on r²SCAN's orbitals and lattice and among 6×6×6 k-points, and warned that its gap or screening isn't converged. Each relaxed cell was searched for lower electronic states, with an open shell's net spin held. A strained one starts from the unstrained structure and magnetic order, so another form may come lower under strain. Dipoles come from the stress less the perfect supercell's, averaged over the defect's own symmetry. Charged formation energies have Kumagai and Oba's correction, with r²SCAN's static permittivity and its slope in the strain. Their dipoles take the band edge's own slope, in place of the program's estimated offset.", "known_error": "Against measurements, and as a share of their mean size, HSE06 missed the volumes of 12 dopants in Si, Ge, GaAs and diamond by 20% on average, the pressure shifts of 16 levels in Si, Ge, GaAs and InP by 19%, and the traceless dipoles of 6 defects in Si and diamond by 26%, with every clear sign right. Most of those levels' shifts are largely the band's own. No other host was checked, and so no oxide or nitride.", "definitions": "Strain and stress are positive in tension. The conventional cell's a lies along x and its b in the plane of x and y, and tensors are listed as xx, yy, zz, yz, xz and xy. The elastic dipole is minus the formation energy's slope in the strain, with the atoms' chemical potentials fixed. The relaxation volume is that energy's slope in the pressure, where 1 Å³ is 6.24 meV/GPa. It's the crystal's change of volume at a fixed number of sites. An atom's listed neighbours are only its nearest, and may leave out bonds that are over about a tenth longer. A charged defect's values depend on where its electrons go, and have the Fermi level tied to the valence band's top unless they name the conduction band. Where a strain splits either edge, dipoles and slopes take its mean, while the series takes the highest valence state and the lowest conduction one. Under biaxial strain the crystal is a film on the named plane with a free face, and under uniaxial stress a bar along the named direction with free sides, both by linear elasticity. Slopes are for the printed orientation under each equivalent plane or direction. The series takes at each sign the one that lowers the energy most, as if the defect could turn. Each charge is oriented and turned by itself, so the difference of two charges' printed slopes needn't be a level's.", "notes": [], "host_crystal": {"space_group": "Fd-3m", "a_b_c_Å": {"HSE06": [5.439, 5.439, 5.439], "DD-r²SCAN": [5.438, 5.438, 5.438], "r²SCAN": [5.444, 5.444, 5.444]}, "volume_per_atom_Å3": {"HSE06": 20.11, "DD-r²SCAN": 20.1, "r²SCAN": 20.17}, "bulk_modulus_GPa": {"HSE06": 98, "DD-r²SCAN": 99, "r²SCAN": 97}, "elastic_constants_in_HSE06_GPa": {"C11": 169, "C12": 63, "C44": 81}, "band_gap_eV": {"HSE06": 1.14, "DD-r²SCAN": 1.13, "r²SCAN": 0.77}, "gap_under_pressure_meV_per_GPa": {"HSE06": -17.8, "DD-r²SCAN": -17.0, "r²SCAN": -17.7, "G₀W₀": -15.4}, "dipole_to_add_per_unit_charge_for_the_conduction_band_in_HSE06_eV": [-1.7, -1.7, -1.7, 0.0, 0.0, 0.0]}, "states": [{"charge": 1, "net_spin_μB": 0, "structure_in_HSE06": {"point_group_within_0.04_Å": "3m", "in_words": "One B has 1 C at 1.42 Å and 1 Si at 1.91 Å, and lies 0.85 Å from a site of Si, which in the perfect crystal has 4 neighbours at a mean 2.35 Å. One C has 1 B at 1.42 Å and 3 Si at 2.03 to 2.04 Å, and lies 0.57 Å from a site of Si, which in the perfect crystal has 4 neighbours at a mean 2.35 Å. The host's other largest moves are Si by 0.41 Å.", "nearest_atoms_Å": ["B 0.41 -0.41 -0.41", "C -0.41 0.41 0.41", "Si 1.51 -1.51 -1.51", "Si 1.05 1.41 1.41", "Si -1.41 1.41 -1.05", "Si -1.41 -1.05 1.41"]}, "Bader_charges_and_volumes_in_HSE06": "B +0.48 e and 11.6 Å³; C -2.69 e and 19.5 Å³", "elastic_dipole_eV": {"HSE06": [-2.3, -2.3, -2.3, 5.4, -5.4, -5.4], "DD-r²SCAN": [-2.2, -2.2, -2.2, 5.5, -5.5, -5.5], "r²SCAN": [-2.2, -2.2, -2.2, 5.4, -5.4, -5.4]}, "relaxation_volume_Å3": {"HSE06": -3.8, "DD-r²SCAN": -3.6, "r²SCAN": -3.6}, "relaxation_volume_with_the_Fermi_level_at_the_conduction_band_Å3": {"HSE06": -6.7, "DD-r²SCAN": -6.3, "r²SCAN": -6.4}, "slopes_of_the_formation_energy": {"meV_per_%_of_biaxial_strain": {"(0 0 1), (0 1 0), (1 0 0)": {"HSE06": 29, "DD-r²SCAN": 28, "r²SCAN": 27}}, "meV_per_%_of_strain_under_uniaxial_stress": {"[1 1 0], [1 0 1], [0 1 -1]": {"HSE06": 72, "DD-r²SCAN": 72, "r²SCAN": 70}, "[1 -1 0], [1 0 -1], [0 1 1]": {"HSE06": -44, "DD-r²SCAN": -45, "r²SCAN": -44}}}}, {"charge": 0, "net_spin_μB": 1, "structure_in_HSE06": {"point_group_within_0.04_Å": "mm2", "in_words": "One B has 1 C at 1.47 Å and 2 Si at 2.04 Å, and lies 0.64 Å from a site of Si, which in the perfect crystal has 4 neighbours at a mean 2.35 Å. One C has 1 B at 1.47 Å and 2 Si at 1.87 Å, and lies 0.84 Å from a site of Si, which in the perfect crystal has 4 neighbours at a mean 2.35 Å. The largest moments, in μB, are 0.44 on C.", "nearest_atoms_Å": ["B -0.74 0.00 0.00", "C 0.74 0.00 0.00", "Si 1.42 1.23 1.23", "Si 1.42 -1.23 -1.23", "Si -1.59 1.31 -1.31", "Si -1.59 -1.31 1.31"]}, "Bader_charges_and_volumes_in_HSE06": "B -0.18 e and 13.3 Å³; C -2.30 e and 18.7 Å³", "elastic_dipole_eV": {"HSE06": [7.3, -5.5, -5.5, -2.3, 0.0, 0.0], "DD-r²SCAN": [7.5, -5.6, -5.6, -2.4, 0.0, 0.0], "r²SCAN": [7.3, -5.6, -5.6, -2.3, 0.0, 0.0]}, "relaxation_volume_Å3": {"HSE06": -2.0, "DD-r²SCAN": -2.0, "r²SCAN": -2.1}, "slopes_of_the_formation_energy": {"meV_per_%_of_biaxial_strain": {"(0 0 1), (0 1 0)": {"HSE06": -59, "DD-r²SCAN": -60, "r²SCAN": -58}, "(1 0 0)": {"HSE06": 165, "DD-r²SCAN": 167, "r²SCAN": 165}}, "meV_per_%_of_strain_under_uniaxial_stress": {"[1 1 0], [1 -1 0], [1 0 -1], [1 0 1]": {"HSE06": -27, "DD-r²SCAN": -28, "r²SCAN": -27}, "[0 1 1]": {"HSE06": 102, "DD-r²SCAN": 103, "r²SCAN": 102}, "[0 1 -1]": {"HSE06": 52, "DD-r²SCAN": 53, "r²SCAN": 53}}}}, {"charge": -1, "net_spin_μB": 0, "structure_in_HSE06": {"point_group_within_0.04_Å": "mm2", "in_words": "One B has 1 C at 1.48 Å and 2 Si at 2.04 Å, and lies 0.61 Å from a site of Si, which in the perfect crystal has 4 neighbours at a mean 2.35 Å. One C has 1 B at 1.48 Å and 2 Si at 1.82 Å, and lies 0.87 Å from a site of Si, which in the perfect crystal has 4 neighbours at a mean 2.35 Å.", "nearest_atoms_Å": ["B -0.74 0.00 0.00", "C 0.74 0.00 0.00", "Si 1.39 1.20 1.20", "Si 1.39 -1.20 -1.20", "Si -1.62 1.30 -1.29", "Si -1.62 -1.30 1.30"]}, "Bader_charges_and_volumes_in_HSE06": "B -0.13 e and 12.9 Å³; C -2.56 e and 19.4 Å³", "elastic_dipole_eV": {"HSE06": [8.1, -7.6, -7.6, -2.2, 0.0, 0.0], "DD-r²SCAN": [8.3, -7.7, -7.7, -2.3, 0.0, 0.0], "r²SCAN": [8.1, -7.8, -7.8, -2.3, 0.0, 0.0]}, "relaxation_volume_Å3": {"HSE06": -3.9, "DD-r²SCAN": -3.9, "r²SCAN": -4.1}, "relaxation_volume_with_the_Fermi_level_at_the_conduction_band_Å3": {"HSE06": -1.0, "DD-r²SCAN": -1.1, "r²SCAN": -1.3}, "slopes_of_the_formation_energy": {"meV_per_%_of_biaxial_strain": {"(0 0 1), (0 1 0)": {"HSE06": -61, "DD-r²SCAN": -62, "r²SCAN": -60}, "(1 0 0)": {"HSE06": 212, "DD-r²SCAN": 216, "r²SCAN": 215}}, "meV_per_%_of_strain_under_uniaxial_stress": {"[1 1 0], [1 -1 0], [1 0 -1], [1 0 1]": {"HSE06": -29, "DD-r²SCAN": -29, "r²SCAN": -28}, "[0 1 1]": {"HSE06": 123, "DD-r²SCAN": 125, "r²SCAN": 125}, "[0 1 -1]": {"HSE06": 75, "DD-r²SCAN": 76, "r²SCAN": 77}}}}], "levels": [{"transition": "(+1/0)", "notes": ["In DD-r²SCAN and r²SCAN it lies outside the gap."], "above_the_valence_band_eV": {"HSE06": 0.13, "DD-r²SCAN": -0.01, "r²SCAN": -0.21}, "growth_of_its_distance_from_the_valence_band_meV_per_GPa": {"HSE06": 11, "DD-r²SCAN": 10, "r²SCAN": 9}, "growth_of_its_distance_from_the_conduction_band_meV_per_GPa": {"HSE06": -29, "DD-r²SCAN": -27, "r²SCAN": -27}}, {"transition": "(0/-1)", "notes": ["In r²SCAN it lies outside the gap."], "above_the_valence_band_eV": {"HSE06": 1.11, "DD-r²SCAN": 1.08, "r²SCAN": 0.82}, "growth_of_its_distance_from_the_valence_band_meV_per_GPa": {"HSE06": -11, "DD-r²SCAN": -12, "r²SCAN": -13}, "growth_of_its_distance_from_the_conduction_band_meV_per_GPa": {"HSE06": -6, "DD-r²SCAN": -5, "r²SCAN": -5}}], "agreement_of_the_methods": "Each of the defect's volumes and slopes has 3 methods. Of the 22 that aren't close to zero, they agree on every sign, and their range is a median 4% of the largest size. They agree on the order of the charges' volumes.", "series_in_HSE06": {"hydrostatic_pressure": {"volume_change_%": [-1.5, 0.0, 1.5], "pressure_GPa": [1.52, 0.0, -1.42], "band_gap_eV": [1.109, 1.136, 1.162], "charge_+1": {"change_in_formation_energy_meV": [-36, 0, 34], "the_same_at_the_conduction_band_meV": [-63, 0, 59], "mean_distance_from_B_to_its_1_nearest_C_Å": [1.419, 1.42, 1.421], "mean_distance_from_C_to_its_1_nearest_B_Å": [1.419, 1.42, 1.421]}, "charge_0": {"change_in_formation_energy_meV": [-19, 0, 18], "mean_distance_from_B_to_its_1_nearest_C_Å": [1.47, 1.473, 1.475], "mean_distance_from_C_to_its_1_nearest_B_Å": [1.47, 1.473, 1.475]}, "charge_-1": {"change_in_formation_energy_meV": [-37, 0, 34], "mean_distance_from_B_to_its_1_nearest_C_Å": [1.476, 1.478, 1.48], "mean_distance_from_C_to_its_1_nearest_B_Å": [1.476, 1.478, 1.48]}, "(+1/0)_above_the_valence_band_eV": [0.145, 0.128, 0.113], "(0/-1)_above_the_valence_band_eV": [1.09, 1.108, 1.124]}, "biaxial_strain_on_(0 0 1)_unless_another_is_named": {"strain_%": [-2.0, -1.0, 0.0, 1.0, 2.0], "stress_GPa": [-3.92, -1.9, 0.0, 1.8, 3.49], "volume_change_per_unit_strain": 1.26, "band_gap_eV": [0.89, 1.015, 1.136, 0.965, 0.799], "rise_of_the_valence_top_beyond_its_mean_slope_meV": [97, 46, 0, 86, 169], "what_spin–orbit_coupling_would_add_to_that_rise_meV": [0, 0, 0, -14, -16], "charge_+1": {"change_in_formation_energy_meV": [10, 10, 0, 108, 202], "the_same_at_the_conduction_band_meV": [-236, -111, 0, -63, -135], "mean_distance_from_B_to_its_1_nearest_C_Å": [1.417, 1.419, 1.42, 1.42, 1.421], "mean_distance_from_C_to_its_1_nearest_B_Å": [1.417, 1.419, 1.42, 1.42, 1.421]}, "charge_0": {"plane": ["(1 0 0)", "(1 0 0)", null, "(0 0 1)", "(0 0 1)"], "change_in_formation_energy_meV": [-339, -167, 0, -63, -132], "mean_distance_from_B_to_its_1_nearest_C_Å": [1.472, 1.472, 1.473, 1.475, 1.478], "mean_distance_from_C_to_its_1_nearest_B_Å": [1.472, 1.472, 1.473, 1.475, 1.478]}, "charge_-1": {"plane": ["(1 0 0)", "(1 0 0)", null, "(0 0 1)", "(0 0 1)"], "change_in_formation_energy_meV": [-532, -261, 0, -175, -378], "mean_distance_from_B_to_its_1_nearest_C_Å": [1.477, 1.477, 1.478, 1.479, 1.48], "mean_distance_from_C_to_its_1_nearest_B_Å": [1.477, 1.477, 1.478, 1.479, 1.48]}, "(+1/0)_above_the_valence_band_eV": [-0.22, -0.049, 0.128, -0.043, -0.207], "notes": ["At -2%, -1%, +1% and +2%, (+1/0) lies in the valence band, so the charge +1 isn't stable in the gap there, though the supercell holds it.", "At -2%, +1% and +2%, (0/-1) lies in the conduction band, so the charge -1 isn't stable in the gap there, though the supercell holds it."], "(0/-1)_above_the_valence_band_eV": [0.914, 1.014, 1.108, 0.996, 0.862]}, "uniaxial_stress_along_[1 1 0]_unless_another_is_named": {"strain_%": [-1.0, 0.0, 1.0], "stress_GPa": [-1.76, 0.0, 1.7], "volume_change_per_unit_strain": 0.59, "band_gap_eV": [1.027, 1.136, 1.048], "rise_of_the_valence_top_beyond_its_mean_slope_meV": [74, 0, 40], "what_spin–orbit_coupling_would_add_to_that_rise_meV": [-13, 0, -5], "charge_+1": {"direction": ["[1 1 0]", null, "[1 -1 0]"], "change_in_formation_energy_meV": [1, 0, -9], "the_same_at_the_conduction_band_meV": [-108, 0, -97], "mean_distance_from_B_to_its_1_nearest_C_Å": [1.42, 1.42, 1.421], "mean_distance_from_C_to_its_1_nearest_B_Å": [1.42, 1.42, 1.421]}, "charge_0": {"direction": ["[0 1 1]", null, "[1 1 0]"], "change_in_formation_energy_meV": [-103, 0, -31], "mean_distance_from_B_to_its_1_nearest_C_Å": [1.473, 1.473, 1.474], "mean_distance_from_C_to_its_1_nearest_B_Å": [1.473, 1.473, 1.474]}, "charge_-1": {"direction": ["[0 1 1]", null, "[1 1 0]"], "change_in_formation_energy_meV": [-198, 0, -79], "mean_distance_from_B_to_its_1_nearest_C_Å": [1.477, 1.478, 1.479], "mean_distance_from_C_to_its_1_nearest_B_Å": [1.477, 1.478, 1.479]}, "(+1/0)_above_the_valence_band_eV": [0.024, 0.128, 0.106], "(0/-1)_above_the_valence_band_eV": [1.012, 1.108, 1.059], "notes": ["At +1%, (0/-1) lies in the conduction band, so the charge -1 isn't stable in the gap there, though the supercell holds it."]}}, "run_times": ["HSE06 relaxation and search for lower states of the perfect supercell, in the DFT code (256 atoms): 30 s on one H200.", "HSE06 relaxation and search for lower states, in the DFT code, 3 runs (257 atoms): 37 to 39 s each on one H200.", "HSE06 relaxations and searches for lower states under strain of the perfect supercell, in the DFT code, 2 runs (256 atoms): 59 to 105 s each on one H100.", "HSE06 relaxations and searches for lower states under strain of the perfect supercell, in the DFT code, 4 runs (256 atoms): 61 to 110 s each on one H200.", "HSE06 relaxations and searches for lower states under strain, in the DFT code, 3 runs (257 atoms): 247 to 274 s each on one H200.", "DD-r²SCAN relaxation and search for lower states of the perfect supercell, in the DFT code (256 atoms): 47 s on one H200.", "DD-r²SCAN relaxation and search for lower states, in the DFT code, 3 runs (257 atoms): 44 to 60 s each on one H200.", "r²SCAN relaxation and search for lower states of the perfect supercell, in the DFT code (256 atoms): 158 s on 16 vCPUs (AMD EPYC).", "r²SCAN relaxation and search for lower states, in the DFT code, 3 runs (257 atoms): 198 to 438 s each on 16 vCPUs (AMD EPYC)."]}